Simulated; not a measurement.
{"film": "amorphous InGaZnO₄ (cooled at 3 K/ps)", "defect": "one H in an oxygen vacancy", "series": "Single H atoms in oxygen vacancies in amorphous InGaZnO₄ (cooled at 3 K/ps), from site to site", "method": "Plane-wave PAW DFT in our DFT code, at the one k-point (¼, ¼, ¼) and at the film's own fixed lattice. r²SCAN found the structures, with the middle of a smooth cutoff at 330 eV in the searches and then at 540 eV. HSE06, DD-PBE0 and HISS are single points at those structures, at 510 eV. DD-PBE0 has 1/ε∞ = 0.275 of exact exchange, by the film's calculated ε∞, and HISS is a double range-separated hybrid. An even number of electrons was relaxed without spin, and then tested for a lower magnetic state in r²SCAN, but in the hybrids only at saddles with a narrow gap. \"HSE06, relaxed\" is no single point, but has each structure converged again in HSE06. At each charge DFT relaxed starting structures about the site, and for a full shell that stayed there a learned potential proposed more. The lowest form at the site was taken, which needn't be the lowest in the cell. Where hops were searched, it then settled, step by step, into any lower minimum that it reaches with its electrons kept, either over less than 0.2 eV or, if that minimum is no hop away, by a way no higher than its lowest hop. Values are for the settled form unless they say otherwise. Only forms with the H on metal were searched, and a hydroxyl beside trapped electrons may lie lower. Further electrons count as the defect's if a metal within 4.2 Å of the H has a good share of them, so their trap may be a new bond beside it. Some starts at −1 moved metals or an O by 1 to 3 Å to make room for one, and how fast such a form arises is unknown. The learned potential followed up only the first round of those starts, and only where that gave a new or lower form. A hop moves an O or H by over 1.5 Å to another site, or changes what an H is bonded to. It keeps any trapped electrons at every minimum and saddle on its way, and in r²SCAN has a barrier back of at least 0.15 eV. Its barrier is r²SCAN's highest saddle over the start, with no zero-point energy or correction for images. Where it has several, those within 0.1 eV of that one were tested too, and some lower ones, as where its prefactor is large. Its rate adds the waiting time over any of them that lengthens the wait by a quarter or more in some method. An untested one may still be the slowest. A rate is along that one way, and counts no time in any minimum but the start. A hop's end may fall further. A single hop may be undone, so these aren't the activation energies of diffusion. Climbing-image nudged elastic bands (NEBs) ran towards the likeliest neighbouring minima. A saddle was sought at each hump, and any that converged was relaxed down both sides, until saddles, or NEBs with no hump, joined the two ends, or a few rounds had run. The lowest hops found are given, with each sort of end in turn. Rates are from harmonic transition-state theory with quantum modes and no thermal expansion, times Skodje and Truhlar's tunnelling factor for a parabolic barrier. A prefactor is one saddle's rate divided by exp(−barrier/kT), so it includes the zero-point energy, which the barrier leaves out. Every method's rate has r²SCAN's prefactor, in which any other mode within 15 cm⁻¹ of zero counts as 15. The modes are the whole cell's, at the lower cutoff. Structures and charges are r²SCAN's. In, Ga and Zn count as bonded to O within 2.65, 2.35 and 2.5 Å, and to H within 2.45, 2.2 and 2.25. A bond to O is broken or made if it passes that by 0.15 Å on both sides. Coordinates are in Å from the O, the vacant site, the H or the middle of two H.", "film's_making": "The film is modelled by 8 cubic, periodic and stoichiometric cells of 168 atoms, with no surface and no hydrogen of their own. A learned potential cooled each from a melt, at 3 K/ps from 1,900 to 700 K, at no pressure. r²SCAN relaxed the cells to zero pressure, though a cube keeps a shear stress of about 1 GPa, and aged them: it put a vacancy (neutral, and +2) or a proton at each O, or a hydride beside each metal atom, relaxed, undid that and relaxed again, and kept any form that was over 0.04 eV lower with no O–O or metal–metal bond. A wider search can still find lower ones. A sputtered or ALD film isn't made so, and its structure may differ.", "known_errors": "At 34 sites r²SCAN's search was repeated with twice the effort and another seed. Of their 50 lowest barriers, 37 stayed within 0.05 eV. The rest moved by a median of 24%, and three several-fold, mostly as the defect began in another form. At the full cutoff and with opposite finite differences, 12 hops' r²SCAN prefactors moved by 0.08 of a decade (root mean square; 20%), but the harmonic approximation itself wasn't tested. Converged again in cells eight times as large, in r²SCAN at the lower cutoff, 61 barriers moved by 0.10 eV (root mean square; 12% of their mean), and most where the defect rearranges the film widely. Nine more had saddles whose filled level lay over r²SCAN's conduction edge or within 0.3 eV of it, and at least four of those ionised. Even with their electrons kept at the defect, the nine fell by 25% on average (17% in HSE06 at those structures), and two by over 75%. At the same structures, 31 r²SCAN barriers differed in VASP by 0.05 eV (root mean square; 6%). Against the RPA at the same structures, 36 barriers of defects with H were on average 12% lower in r²SCAN, and 7 to 8% in HSE06 and DD-PBE0, while HISS's scattered by 12%. For 24 of bare vacancies, the root mean square difference was 5% in HSE06 and DD-PBE0, 10% in r²SCAN and 14% in HISS.", "lab_check": "We found no measured barrier or rate that is known to be this defect's, so these values are unchecked. Models of films' anneals and transistors' drift that were built on like calculations have missed their tests against measurements.", "cell": {"atoms": "In24 Ga24 Zn24 O96", "side_Å": 12.9, "film's_density_g/cm³": 5.88}, "site": "cell 6, site 148 (InGaZn), an O that was chosen at random, apart from its cell's others", "charges": [{"charge": "+1", "start": {"vacant_O_site_in_the_perfect_film": {"its_metals_(and_how_many_O_each_has)": "Ga at 1.82 Å (4 O), Zn at 1.91 Å (4 O), In at 2.07 Å (6 O)", "Bader_charge_e": -1.29, "electron's_potential_energy_over_the_mean_at_O_eV": -0.14}, "hydrogen_is": "H on metal", "hydrogen": [{"nearest_O_Å": 2.761, "its_metals": "Ga at 1.70 Å (3 O), Zn at 1.79 Å (3 O), In at 2.41 Å (5 O)", "Bader_charge_e": -0.47}]}, "search": "48 relaxations at neighbouring places, 37 NEBs and 41 saddles", "hops": [{"hop": "from H on metal to a hydroxyl", "saddles_on_the_way": 2, "H_moves_Å": [2.53], "film's_change": {"furthest_move": "In by 0.75 Å", "move_over_0.5_Å": "1 In, 1 Ga and 1 O", "bonds_broken": "2 In–O", "bonds_made": "1 In–O and 2 Ga–O"}, "saddle": {"its_unstable_mode_moves_most": "H", "hydrogen": [{"nearest_O_Å": 1.415, "next_O_Å": 2.56, "between_those_O_Å": 3.16, "nearest_O's_metals": "Ga at 1.89 Å (4 O), Zn at 1.98 Å (3 O), In at 2.27 Å (5 O)", "its_metals": "Ga at 1.89 Å (3 O), Zn at 2.11 Å (3 O), In at 2.32 Å (5 O)", "Bader_charge_e": -0.04}], "atoms_within_3.5_Å_of_the_moving_H_xyz": "H 0.00 0.00 0.00; O 0.05 -1.38 0.32; Ga -0.13 0.93 -1.64; Zn -0.05 1.86 0.99; In 2.18 -0.62 0.47; O -1.75 0.02 -1.87; Ga -0.34 -1.65 2.15; Zn -0.75 -2.81 -0.79; O 1.40 -0.87 2.55; O -1.81 1.68 1.86; O 1.02 0.28 -2.97; O 2.76 -1.22 -1.46; O 0.76 1.93 2.75", "imaginary_wavenumber_cm⁻¹": 1328}, "end": {"hydrogen_is": "a hydroxyl", "hydrogen": [{"nearest_O_Å": 0.983, "next_O_Å": 1.95, "between_those_O_Å": 2.88, "nearest_O's_metals": "Ga at 1.89 Å (4 O), Zn at 2.08 Å (3 O)", "Bader_charge_e": 0.62}], "trapped_electrons": "weren't traced to particular atoms"}, "end_over_the_start_eV": {"r²SCAN": -0.26, "HSE06": -0.31, "DD-PBE0": -0.28, "HISS": -0.15, "HSE06, relaxed": -0.33}, "barrier_eV": {"r²SCAN": 1.14, "HSE06": 1.2, "DD-PBE0": 1.24, "HISS": 1.45, "HSE06, relaxed": 1.16}, "barrier's_range_across_methods": {"eV": 0.31, "percent_of_their_mean": 25}, "repeats": [{"method": "Exact exchange with RPA correlation in our DFT code, on r²SCAN's orbitals, with a screening cutoff of 200 eV and at the same k-point and structures. The program warns of so coarse a mesh, but in one InGaZnO₄ cell a 2×2×2 one moved a level and two barriers by under 0.01 eV (about 1% of a barrier).", "barrier_eV": 1.32}], "zero-point_change_eV": -0.11, "rates": {"100 °C": {"prefactor_THz": 15000.0, "log10_of_the_rate_per_second": {"r²SCAN": 0.7, "HSE06": 0.0, "DD-PBE0": -0.6, "HISS": -3.5, "HSE06, relaxed": 0.5}, "range_in_decades": 4.2, "H's_rate_over_D's": 4.4}, "250 °C": {"prefactor_THz": 3900.0, "log10_of_the_rate_per_second": {"r²SCAN": 4.6, "HSE06": 4.1, "DD-PBE0": 3.6, "HISS": 1.6, "HSE06, relaxed": 4.4}, "range_in_decades": 3.0, "H's_rate_over_D's": 2.3}, "400 °C": {"prefactor_THz": 2400.0, "log10_of_the_rate_per_second": {"r²SCAN": 6.8, "HSE06": 6.4, "DD-PBE0": 6.1, "HISS": 4.5, "HSE06, relaxed": 6.7}, "range_in_decades": 2.3, "H's_rate_over_D's": 1.8}}, "notes": ["Its prefactor is unusually large, as the modes are much softer at the saddle. The harmonic rate may be too high, or another of its saddles may limit it."]}, {"hop": "from H on metal to a hydroxyl", "saddles_on_the_way": 1, "H_moves_Å": [3.06], "film's_change": {"furthest_move": "Zn by 0.82 Å", "move_over_0.5_Å": "1 Zn and 2 O", "bonds_broken": "2 Zn–O", "bonds_made": "1 Ga–O and 2 Zn–O"}, "saddle": {"its_unstable_mode_moves_most": "H", "hydrogen": [{"nearest_O_Å": 1.611, "its_metals": "Zn at 1.88 Å (3 O), Ga at 2.00 Å (3 O)", "Bader_charge_e": -0.14}], "atoms_within_3.5_Å_of_the_moving_H_xyz": "H 0.00 0.00 0.00; O 1.20 1.06 0.18; Zn -1.32 0.26 1.31; Ga -1.32 -0.67 -1.35; O -1.26 2.15 0.65; In 0.71 -2.41 0.75; Ga 2.82 0.20 0.18; O -1.63 0.95 -2.16; O -0.28 -1.40 -2.70; Ga -1.39 2.47 -1.22; O 2.49 -1.25 1.36; O -0.59 0.28 3.10; In 0.67 2.95 1.20; O 1.39 -2.94 -1.17", "imaginary_wavenumber_cm⁻¹": 1198}, "end": {"hydrogen_is": "a hydroxyl", "hydrogen": [{"nearest_O_Å": 0.97, "next_O_Å": 2.29, "between_those_O_Å": 3.16, "nearest_O's_metals": "Ga at 1.87 Å (4 O), In at 2.34 Å (5 O)", "Bader_charge_e": 0.58}], "trapped_electrons": {"of_the_highest_filled_level": "Ga with 3 O has 14% (and gains 0.66 e), Zn with 3 O has 12% (and gains 0.33 e), In with 5 O has 7% (and gains 0.29 e)", "closest_of_those_metals": "Ga–Zn at 2.70 Å, against 3.23 in the perfect film"}}, "end_over_the_start_eV": {"r²SCAN": -0.58, "HSE06": -0.58, "DD-PBE0": -0.54, "HISS": -0.32, "HSE06, relaxed": -0.59}, "barrier_eV": {"r²SCAN": 1.22, "HSE06": 1.31, "DD-PBE0": 1.35, "HISS": 1.58, "HSE06, relaxed": 1.3}, "barrier's_range_across_methods": {"eV": 0.36, "percent_of_their_mean": 27}, "zero-point_change_eV": -0.11, "rates": {"100 °C": {"prefactor_THz": 2600.0, "log10_of_the_rate_per_second": {"r²SCAN": -1.1, "HSE06": -2.2, "DD-PBE0": -2.8, "HISS": -5.9, "HSE06, relaxed": -2.1}, "range_in_decades": 4.9, "H's_rate_over_D's": 3.5}, "250 °C": {"prefactor_THz": 860.0, "log10_of_the_rate_per_second": {"r²SCAN": 3.2, "HSE06": 2.4, "DD-PBE0": 1.9, "HISS": -0.3, "HSE06, relaxed": 2.4}, "range_in_decades": 3.5, "H's_rate_over_D's": 2.1}, "400 °C": {"prefactor_THz": 560.0, "log10_of_the_rate_per_second": {"r²SCAN": 5.6, "HSE06": 5.0, "DD-PBE0": 4.6, "HISS": 2.9, "HSE06, relaxed": 5.0}, "range_in_decades": 2.7, "H's_rate_over_D's": 1.8}}}, {"hop": "from H on metal to a hydroxyl", "saddles_on_the_way": 2, "H_moves_Å": [2.73], "film's_change": {"furthest_move": "O by 0.75 Å", "move_over_0.5_Å": "1 O", "bonds_broken": "1 In–O and 1 Zn–O", "bonds_made": "2 Ga–O and 1 Zn–O"}, "saddle": {"its_unstable_mode_moves_most": "H", "hydrogen": [{"nearest_O_Å": 1.445, "next_O_Å": 2.81, "between_those_O_Å": 3.59, "nearest_O's_metals": "Ga at 1.87 Å (4 O), In at 2.04 Å (5 O)", "its_metals": "Zn at 1.91 Å (3 O), Ga at 1.92 Å (3 O), In at 2.31 Å (5 O)", "Bader_charge_e": -0.06}], "atoms_within_3.5_Å_of_the_moving_H_xyz": "H 0.00 0.00 0.00; O 1.33 -0.17 0.53; Zn -1.23 0.70 1.28; Ga -1.32 -0.31 -1.36; In 0.73 -2.12 0.55; O -0.99 2.57 0.60; Ga 2.76 0.83 -0.17; O -0.21 -1.08 -2.70; O -1.52 1.31 -2.22; O 1.93 2.45 -0.34; O -0.53 0.68 3.08; O -1.16 -3.02 0.57; Ga -1.26 2.82 -1.26; O 1.60 -2.62 -1.35", "imaginary_wavenumber_cm⁻¹": 1249}, "end": {"hydrogen_is": "a hydroxyl", "hydrogen": [{"nearest_O_Å": 0.975, "next_O_Å": 2.37, "between_those_O_Å": 3.22, "nearest_O's_metals": "Ga at 1.99 Å (4 O), In at 2.22 Å (5 O)", "Bader_charge_e": 0.58}], "trapped_electrons": {"of_the_highest_filled_level": "Ga with 3 O has 13% (and gains 0.70 e), Zn with 3 O has 10% (and gains 0.34 e), In with 5 O has 6% (and gains 0.25 e)", "closest_of_those_metals": "Ga–Zn at 2.68 Å, against 3.23 in the perfect film"}}, "end_over_the_start_eV": {"r²SCAN": 0.01, "HSE06": -0.02, "DD-PBE0": 0.02, "HISS": 0.26, "HSE06, relaxed": -0.02}, "barrier_eV": {"r²SCAN": 1.51, "HSE06": 1.57, "DD-PBE0": 1.64, "HISS": 1.97, "HSE06, relaxed": 1.57}, "barrier's_range_across_methods": {"eV": 0.46, "percent_of_their_mean": 28}, "zero-point_change_eV": -0.13, "rates": {"100 °C": {"prefactor_THz": 3100.0, "log10_of_the_rate_per_second": {"r²SCAN": -4.9, "HSE06": -5.8, "DD-PBE0": -6.7, "HISS": -11.2, "HSE06, relaxed": -5.7}, "range_in_decades": 6.3, "H's_rate_over_D's": 3.6}, "250 °C": {"prefactor_THz": 820.0, "log10_of_the_rate_per_second": {"r²SCAN": 0.4, "HSE06": -0.2, "DD-PBE0": -0.9, "HISS": -4.1, "HSE06, relaxed": -0.2}, "range_in_decades": 4.5, "H's_rate_over_D's": 2.1}, "400 °C": {"prefactor_THz": 500.0, "log10_of_the_rate_per_second": {"r²SCAN": 3.4, "HSE06": 2.9, "DD-PBE0": 2.4, "HISS": -0.1, "HSE06, relaxed": 3.0}, "range_in_decades": 3.5, "H's_rate_over_D's": 1.8}}}]}], "note_on_the_runs": "A run of rough relaxations has up to four, with the time of all and the steps of the longest.", "run_times": ["rough r²SCAN relaxations of a search, in our DFT code, 15 runs (168 atoms): 229 to 518 s each on 8 vCPUs (AMD EPYC, Intel Xeon).", "rough r²SCAN bands, with their saddles and descents, in our DFT code, 37 runs (168 atoms): 171 to 1,388 s each on 8 vCPUs (AMD EPYC, Intel Xeon).", "r²SCAN saddle search and single point, in our DFT code, 3 runs (168 atoms): 264 to 305 s each on 8 vCPUs (AMD EPYC, Intel Xeon).", "single points in HSE06, DD-PBE0, HISS, with the search for lower states, in our DFT code, 6 runs (168 atoms): 37 to 64 s each on one H200.", "HSE06 saddle search and single point, in our DFT code, 3 runs (168 atoms): 37 to 40 s each on one H200.", "r²SCAN relaxation and single point, in our DFT code, 3 runs (168 atoms): 198 to 228 s each on 8 vCPUs (AMD EPYC).", "HSE06 relaxation and single point, in our DFT code, 3 runs (168 atoms): 22 to 32 s each on one H200.", "the whole cell's rough r²SCAN force constants, by finite differences, in our DFT code, 4 runs (168 atoms): 158 to 206 s each on one H200.", "single point with r²SCAN, then the RPA, in our DFT code, 2 runs (168 atoms): 93 to 94 s each on one H200."]}